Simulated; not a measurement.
{"material": "Pmc2₁ AlInN₂(100) [wurtzite (11-20)] on Cmcm InVO₄(011)", "family": "junctions of semiconductors and insulators", "design": {"substrate": "InVO4", "film": "AlInN2", "fit": 1}, "method": "One abrupt interface between two stoichiometric slabs in vacuum, at 0 K, with the film strained to the substrate. Indices are on the axes of each space group's standard setting. Each crystal was relaxed beforehand in r²SCAN+rVV10 in VASP. The learned potential PET-MAD ranked its faces and endings, and with D3 chose the arrangement, and but for magnetic metals and some other magnets set the film's thinning and inner displacements and each slab's far face, which DFT holds as they are. r²SCAN+rVV10 in our DFT code (PAW, 480 eV, dipole correction) relaxed up to 6 Å on each side of the interface, and the same atoms of each slab alone, for up to three pairs of endings. The values are those of the pair with the highest work of separation less the cost of its two cuts, which is the potential's less what the bare slabs gain in DFT. Band edges are those of the unstrained bulk crystals in HSE06, plus any spin–orbit shift from r²SCAN in VASP, lined up by the atoms' potentials in each slab's middle, and followed to the interface along any field there.", "check_against_measurements": {"summary": "The valence offsets were compared with published measurements on 103 pairs, whatever face was measured, and the conduction offsets on 40, many of them derived from measured gaps. They were 0.91 and 0.93 eV off (root mean square). Half of the valence offsets were within 0.38 eV, but 19 missed by over 1 eV, and the worst by 3.9 eV. Sorted afterwards, those with a face that is said to be made neutral by a partly filled plane, or with a warning of a field, did no better than predicting no change, and those with a gap of over 6 eV were about 1.2 eV off. The work and the dipole are unchecked. About a fifth of the library was added after this comparison: most of its magnets, ordered alloys and semimetals, every crystal of over 24 atoms, and those with Pr, Nd or a noble gas.", "properties": {"valence offset": {"bar": "missed, with a mean error in a change of 0.92 eV, against a bar of 0.35 and 1.76 for predicting no change", "least_change_taken_as_resolved": "0.95 eV"}, "conduction offset": {"bar": "missed, with a mean error in a change of 0.70 eV, against a bar of 0.35 and 1.42 for predicting no change", "least_change_taken_as_resolved": "0.95 eV"}}}, "warnings": ["Under this face, AlInN₂'s ordered cell has planes with unlike shares of In and Al, where a random alloy's are alike. So its bare levels and the values belong to this ordering and ending, and needn't be the alloy's.", "AlInN₂ is a small ordered cell, which stands for a crystal whose mixed atoms are usually disordered. Its gap and band edges may differ from a random one's by a few tenths of an eV.", "Nothing tests how far the two crystals would react in time, or whether this interface could be grown. Other faces, endings or oxygen contents can give very different values."], "caution": "Some of these results are doubtful; see the notes after them.", "substrate": {"formula": "InVO4", "space_group": "Cmcm", "lattice_lengths_A": [5.751, 8.446, 6.621], "face": "(011)", "cells_in_the_ending": 1, "outer_planes_before_relaxing": "O₄, V at 0.6 Å, In₂ at 1.2 Å, V at 1.8 Å (the cut goes through a plane of O₆, and leaves it partly filled, with O₄)", "on_the_relaxed_bare_face": "each element's outermost atom lies at a depth of 0.0 Å for O, 0.6 Å for V and 1.3 Å for In", "hse06_gap_eV": 4.65, "r2scan_rvv10_gap_without_spin_orbit_coupling_eV": 3.53, "spin_orbit_coupling_included": true, "bare_ionisation_energy_eV": 9.04, "bare_electron_affinity_eV": 4.39}, "film": {"formula": "AlInN2", "space_group": "Pmc2_1", "lattice_lengths_A": [3.288, 5.762, 5.368], "face": "(100)", "cells_in_the_ending": 1, "outer_planes_before_relaxing": "Al₂N₂, In₂N₂ at 1.6 Å", "on_the_relaxed_bare_face": "each element's outermost atom lies at a depth of 0.0 Å for N, 0.3 Å for Al and 1.6 Å for In", "note": "The lattice lengths are the unstrained crystal's, and the bare levels the strained film's.", "hse06_gap_eV": 2.51, "r2scan_rvv10_gap_without_spin_orbit_coupling_eV": 1.75, "spin_orbit_coupling_included": true, "bare_ionisation_energy_eV": 6.8, "bare_electron_affinity_eV": 4.29}, "fit": "2 cells of AlInN₂(100) on 1 of InVO₄(011), with [010] along [100], in 61.7 Å² and 180 atoms; the film is strained by +0.0% and −0.2% in the plane and +0.2% along its normal", "values": {"valence_offset_eV": 1.08, "conduction_offset_eV": -1.06, "work_of_separation_J_per_m2": 2.34, "shortest_distance_across_A": 1.75, "interface_dipole_eV": -1.16, "alignment": "straddling (type I), with the lower conduction edge in AlInN₂ and the higher valence edge in AlInN₂"}, "standard_errors": {}, "definitions": {"valence_offset_eV": "The film's valence edge less the substrate's.", "conduction_offset_eV": "The film's conduction edge less the substrate's.", "work_of_separation_J_per_m2": "The energy to part the interface into two relaxed slabs, with the film still strained.", "shortest_distance_across_A": "The shortest distance between an atom of the substrate and one of the film.", "interface_dipole_eV": "How far joining raises the film's levels against the substrate's, from where a common vacuum level puts them."}, "search": ["the learned potential PET-MAD, with D3's dispersion, relaxed 32 placings of 2 pairs of endings, and has a work of separation of 2.25 J/m² for this one", "InVO₄ ends, before relaxing and in one cell of its face, in O₄, V at 0.6 Å, In₂ at 1.2 Å, V at 1.8 Å (the cut goes through a plane of O₆, and leaves it partly filled, with O₄)", "AlInN₂ ends, before relaxing and in one cell of its face, in Al₂N₂, In₂N₂ at 1.6 Å", "AlInN₂'s indices are on its ordered cell's axes, and its (100) is the (11-20) face of its parent wurtzite"], "other_endings": ["in the same DFT with AlInN₂ ending in In₂N₂, Al₂N₂ at 1.6 Å, which ranks 1.22 J/m² behind: valence offset +1.96 eV, conduction offset −0.17 eV, dipole −1.37 eV and work of separation 1.11 J/m², with a bare ionisation energy of 5.70 eV for AlInN₂ and In–O nearest across (its joined cell's furthest atom, of O, moved 0.91 Å)"], "bonding": "shortest distance across 1.75 Å (Al–O, the film's atom first); contacts within 1.17 times their covalent radii and 0.7 Å of both atoms' shortest: Al–O 6.5 per nm² at 1.75–1.78 Å, N–V 3.2 per nm² at 1.92–2.01 Å, N–In 3.2 per nm² at 2.13–2.25 Å", "structure": {"cell_A": [[5.751, 0.0, 0.0], [0.0, 10.732, 0.0], [0.0, 0.0, 50.4]], "symbols": "O O O O V In In V O O O O O O O O V In In V O O O O O O O O V In In V O O O O O O O O V In In V O O O O O O O O V In In V O O O O O O O O V In In V O O O O O O O O V In In V O O O O In In N N Al Al N N In In N N Al Al N N In In N N Al Al N N In In N N Al Al N N In In N N Al Al N N In In N N Al Al N N In In N N Al Al N N In In N N Al Al N N In In N N Al Al N N In In N N Al Al N N In In N N Al Al N N In In N N Al Al N N", "substrate_atoms": 84, "positions_from_the_learned_potential_A": [[4.36, 2.77, 6.88], [1.38, 2.78, 6.88], [0.0, 0.24, 6.79], [5.75, 5.44, 6.7], [5.75, 1.93, 7.37], [2.87, 3.68, 7.97], [0.0, 9.44, 8.04], [5.75, 5.78, 8.24], [5.75, 1.92, 9.05], [5.74, 7.51, 8.42], [1.52, 5.1, 8.95], [4.23, 5.1, 8.95], [1.41, 10.14, 9.47], [4.34, 10.14, 9.47], [2.87, 7.79, 9.51], [2.87, 2.27, 9.56], [2.88, 9.35, 10.06], [5.75, 0.58, 10.64], [2.87, 5.9, 10.48], [2.87, 2.47, 11.2], [2.88, 9.43, 11.71], [2.87, 4.08, 11.57], [4.34, 1.71, 11.83], [1.4, 1.71, 11.83], [4.27, 6.75, 11.99], [1.48, 6.75, 11.99], [0.0, 4.41, 12.14], [0.0, 9.78, 12.13], [0.0, 5.99, 12.62], [2.88, 7.93, 13.21], [0.0, 2.56, 13.21], [0.0, 9.87, 13.79], [0.0, 6.09, 14.28], [0.0, 0.72, 14.29], [1.48, 9.09, 14.4], [4.28, 9.09, 14.4], [1.4, 3.44, 14.62], [4.35, 3.44, 14.62], [2.88, 1.08, 14.73], [2.88, 6.44, 14.73], [2.88, 2.67, 15.23], [0.0, 4.61, 15.81], [2.88, 9.97, 15.81], [2.88, 6.54, 16.4], [2.88, 2.77, 16.89], [2.88, 8.13, 16.89], [4.35, 5.77, 17.0], [1.4, 5.77, 17.0], [4.28, 0.12, 17.23], [1.48, 0.12, 17.23], [0.0, 8.49, 17.34], [0.0, 3.12, 17.34], [0.0, 10.08, 17.83], [2.88, 1.28, 18.42], [0.0, 6.65, 18.42], [0.0, 3.22, 19.0], [5.68, 10.17, 19.48], [5.73, 4.8, 19.48], [1.48, 2.46, 19.65], [4.28, 2.42, 19.62], [1.35, 7.39, 20.0], [4.3, 7.38, 19.92], [2.83, 5.03, 20.04], [2.78, 10.38, 19.7], [2.84, 6.6, 20.58], [5.61, 8.7, 21.0], [2.95, 3.23, 21.14], [2.7, 10.47, 21.35], [2.92, 6.5, 22.24], [2.95, 1.34, 22.06], [3.99, 9.61, 22.06], [1.28, 9.87, 21.97], [4.58, 3.99, 22.51], [1.61, 3.83, 22.8], [0.07, 1.6, 23.04], [0.13, 7.65, 22.82], [0.13, 3.16, 23.48], [3.33, 5.07, 23.83], [3.88, 0.6, 23.86], [5.31, 7.9, 24.32], [3.78, 2.7, 24.6], [5.29, 9.97, 24.46], [5.26, 5.97, 24.71], [3.6, 8.0, 24.49], [3.53, 4.82, 43.65], [5.36, 2.14, 43.66], [3.37, 2.77, 43.7], [5.52, 0.09, 43.69], [2.5, 2.22, 42.13], [0.64, 4.9, 42.13], [2.34, 0.34, 42.14], [0.8, 3.02, 42.15], [3.44, 4.91, 40.46], [5.45, 2.21, 40.47], [3.35, 2.72, 40.46], [5.54, 0.03, 40.46], [2.5, 2.21, 38.83], [0.65, 4.87, 38.83], [2.34, 0.33, 38.83], [0.78, 2.99, 38.83], [3.44, 4.91, 37.18], [5.45, 2.19, 37.18], [3.36, 2.73, 37.18], [5.55, 0.02, 37.18], [2.5, 2.21, 35.53], [0.65, 4.87, 35.53], [2.34, 0.33, 35.53], [0.78, 2.99, 35.53], [3.44, 4.91, 33.88], [5.45, 2.19, 33.89], [3.36, 2.73, 33.89], [5.55, 0.02, 33.88], [2.5, 2.21, 32.24], [0.65, 4.87, 32.24], [2.34, 0.33, 32.24], [0.78, 2.99, 32.24], [3.44, 4.91, 30.59], [5.45, 2.19, 30.59], [3.36, 2.73, 30.59], [5.55, 0.02, 30.59], [2.48, 2.19, 28.97], [0.67, 4.84, 28.99], [2.39, 0.3, 28.9], [0.76, 2.96, 28.89], [3.45, 4.89, 27.3], [5.42, 2.28, 27.11], [3.31, 2.74, 27.37], [5.6, 0.09, 27.28], [2.47, 2.31, 25.72], [0.61, 5.06, 25.77], [2.37, 0.41, 25.52], [0.75, 3.19, 25.38], [3.53, 10.19, 43.65], [5.36, 7.51, 43.66], [3.37, 8.13, 43.7], [5.52, 5.45, 43.69], [2.5, 7.59, 42.13], [0.64, 10.27, 42.13], [2.34, 5.71, 42.14], [0.8, 8.39, 42.15], [3.44, 10.27, 40.46], [5.45, 7.58, 40.47], [3.35, 8.09, 40.46], [5.54, 5.4, 40.46], [2.5, 7.58, 38.83], [0.65, 10.24, 38.83], [2.34, 5.7, 38.83], [0.78, 8.36, 38.83], [3.44, 10.28, 37.18], [5.45, 7.56, 37.18], [3.36, 8.1, 37.18], [5.55, 5.38, 37.18], [2.5, 7.58, 35.53], [0.65, 10.24, 35.53], [2.34, 5.7, 35.53], [0.78, 8.36, 35.53], [3.44, 10.28, 33.88], [5.45, 7.56, 33.89], [3.36, 8.1, 33.89], [5.55, 5.38, 33.88], [2.5, 7.58, 32.24], [0.65, 10.24, 32.24], [2.34, 5.7, 32.24], [0.78, 8.36, 32.24], [3.44, 10.28, 30.59], [5.45, 7.56, 30.59], [3.36, 8.1, 30.59], [5.55, 5.38, 30.59], [2.49, 7.58, 28.98], [0.67, 10.28, 28.94], [2.35, 5.69, 28.94], [0.79, 8.39, 28.96], [3.49, 10.31, 27.18], [5.43, 7.55, 27.39], [3.36, 8.12, 27.38], [5.54, 5.39, 27.43], [2.53, 7.52, 25.8], [0.75, 10.2, 25.7], [2.37, 5.67, 25.63], [0.84, 8.26, 25.7]], "relaxed_positions_A": [[4.36, 2.77, 6.88], [1.38, 2.78, 6.88], [0.0, 0.24, 6.79], [5.75, 5.44, 6.7], [5.75, 1.93, 7.37], [2.87, 3.68, 7.97], [0.0, 9.44, 8.04], [5.75, 5.78, 8.24], [5.75, 1.92, 9.05], [5.74, 7.51, 8.42], [1.52, 5.1, 8.95], [4.23, 5.1, 8.95], [1.41, 10.14, 9.47], [4.34, 10.14, 9.47], [2.87, 7.79, 9.51], [2.87, 2.27, 9.56], [2.88, 9.35, 10.06], [5.75, 0.58, 10.64], [2.87, 5.9, 10.48], [2.87, 2.47, 11.2], [2.88, 9.43, 11.71], [2.87, 4.08, 11.57], [4.34, 1.71, 11.83], [1.4, 1.71, 11.83], [4.27, 6.75, 11.99], [1.48, 6.75, 11.99], [0.0, 4.41, 12.14], [0.0, 9.78, 12.13], [0.0, 5.99, 12.62], [2.88, 7.93, 13.21], [0.0, 2.56, 13.21], [0.0, 9.87, 13.79], [0.0, 6.09, 14.28], [0.0, 0.72, 14.29], [1.48, 9.09, 14.4], [4.28, 9.09, 14.4], [1.4, 3.44, 14.62], [4.35, 3.44, 14.62], [2.88, 1.08, 14.73], [2.88, 6.44, 14.73], [2.88, 2.67, 15.23], [0.0, 4.61, 15.81], [2.88, 9.97, 15.81], [2.88, 6.54, 16.4], [2.88, 2.77, 16.89], [2.88, 8.13, 16.89], [4.35, 5.77, 17.0], [1.4, 5.77, 17.0], [4.28, 0.12, 17.23], [1.48, 0.12, 17.23], [0.0, 8.49, 17.34], [0.0, 3.12, 17.34], [0.0, 10.08, 17.83], [2.88, 1.28, 18.42], [0.0, 6.65, 18.42], [0.0, 3.22, 19.0], [5.68, 10.18, 19.48], [5.72, 4.8, 19.48], [1.48, 2.45, 19.65], [4.29, 2.42, 19.62], [1.35, 7.39, 19.99], [4.3, 7.38, 19.91], [2.83, 5.02, 20.02], [2.78, 10.36, 19.69], [2.84, 6.59, 20.57], [5.62, 8.7, 20.99], [2.95, 3.23, 21.13], [2.7, 10.46, 21.34], [2.92, 6.49, 22.23], [2.95, 1.33, 22.06], [4.01, 9.61, 22.05], [1.3, 9.85, 21.98], [4.59, 3.98, 22.49], [1.61, 3.83, 22.8], [0.07, 1.6, 23.05], [0.12, 7.64, 22.81], [0.13, 3.16, 23.47], [3.35, 5.08, 23.82], [3.88, 0.61, 23.84], [5.3, 7.92, 24.31], [3.79, 2.72, 24.59], [5.28, 9.96, 24.46], [5.25, 5.97, 24.7], [3.59, 8.0, 24.47], [3.53, 4.82, 43.66], [5.36, 2.14, 43.66], [3.37, 2.76, 43.7], [5.52, 0.08, 43.69], [2.5, 2.22, 42.14], [0.64, 4.9, 42.13], [2.34, 0.34, 42.15], [0.8, 3.02, 42.15], [3.44, 4.9, 40.47], [5.45, 2.21, 40.48], [3.35, 2.72, 40.47], [5.54, 0.03, 40.46], [2.5, 2.21, 38.83], [0.65, 4.87, 38.83], [2.34, 0.33, 38.83], [0.78, 2.99, 38.83], [3.44, 4.91, 37.18], [5.45, 2.19, 37.18], [3.36, 2.73, 37.18], [5.54, 0.01, 37.18], [2.5, 2.21, 35.54], [0.65, 4.87, 35.54], [2.34, 0.33, 35.54], [0.78, 2.99, 35.54], [3.44, 4.91, 33.89], [5.45, 2.19, 33.89], [3.36, 2.73, 33.89], [5.54, 0.01, 33.89], [2.5, 2.21, 32.24], [0.65, 4.87, 32.24], [2.34, 0.33, 32.24], [0.78, 2.99, 32.24], [3.44, 4.91, 30.59], [5.45, 2.19, 30.6], [3.36, 2.73, 30.6], [5.54, 0.01, 30.59], [2.48, 2.19, 28.96], [0.67, 4.84, 28.99], [2.39, 0.31, 28.9], [0.76, 2.96, 28.89], [3.45, 4.89, 27.29], [5.42, 2.28, 27.1], [3.31, 2.74, 27.37], [5.6, 0.08, 27.28], [2.48, 2.32, 25.7], [0.61, 5.07, 25.76], [2.36, 0.42, 25.5], [0.76, 3.2, 25.38], [3.53, 10.19, 43.66], [5.36, 7.51, 43.66], [3.37, 8.13, 43.7], [5.52, 5.45, 43.69], [2.5, 7.59, 42.14], [0.64, 10.27, 42.13], [2.34, 5.7, 42.15], [0.8, 8.39, 42.15], [3.44, 10.27, 40.47], [5.45, 7.58, 40.48], [3.35, 8.09, 40.47], [5.54, 5.39, 40.46], [2.5, 7.58, 38.83], [0.65, 10.23, 38.83], [2.34, 5.7, 38.83], [0.78, 8.35, 38.83], [3.44, 10.27, 37.18], [5.45, 7.56, 37.18], [3.36, 8.1, 37.18], [5.54, 5.38, 37.18], [2.5, 7.58, 35.54], [0.65, 10.23, 35.54], [2.34, 5.7, 35.54], [0.78, 8.35, 35.54], [3.44, 10.27, 33.89], [5.45, 7.56, 33.89], [3.36, 8.1, 33.89], [5.54, 5.38, 33.89], [2.5, 7.58, 32.24], [0.65, 10.23, 32.24], [2.34, 5.7, 32.24], [0.78, 8.35, 32.24], [3.44, 10.27, 30.59], [5.45, 7.56, 30.6], [3.36, 8.1, 30.6], [5.54, 5.38, 30.59], [2.48, 7.59, 28.98], [0.67, 10.28, 28.94], [2.35, 5.7, 28.94], [0.79, 8.4, 28.96], [3.48, 10.31, 27.18], [5.43, 7.56, 27.38], [3.36, 8.12, 27.38], [5.54, 5.39, 27.43], [2.53, 7.52, 25.79], [0.75, 10.19, 25.69], [2.37, 5.67, 25.61], [0.84, 8.26, 25.7]], "largest_force_eV_per_A": 0.048}, "notes_on_the_results": {"warnings": ["InVO₄'s bare levels, and so the dipole, are those of its partly filled plane, and may be far from a real surface's. So may the line-up, where the crystals hardly bond.", "The joined cell has rearranged, moving an atom of O in InVO₄ by 2.1 Å, and another search could end elsewhere.", "The crystals have begun to react or mix, and the values include that. These atoms have lost at least half of their shortest bonds to their own crystal, and are bonded to the other: 1 O of InVO₄ (from V to Al)."]}, "run_times": ["structure search with the learned potential PET-MAD and D3 (180 atoms): 602 s on 16 vCPUs (AMD EPYC).", "r²SCAN+rVV10 potentials and edges of a bulk crystal in our DFT code, 2 runs (8 to 12 atoms): 5 to 9 s each on 16 vCPUs (AMD EPYC).", "HSE06 band edges of a bulk crystal in our DFT code, 2 runs (8 to 12 atoms): 9 to 11 s each on 16 vCPUs (AMD EPYC, Intel Xeon).", "r²SCAN+rVV10 relaxation of a slab in our DFT code, 5 runs (84 to 180 atoms): 51 to 742 s each on 16 vCPUs (AMD EPYC, Intel Xeon).", "r²SCAN+rVV10 single point of a slab in our DFT code, 5 runs (84 to 180 atoms): 26 to 167 s each on 16 vCPUs (AMD EPYC)."]}